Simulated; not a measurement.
{"formula": "Ag3AsSe4", "space_group": "I-42m", "property": "orbital make-up of the electronic states", "method": {"name": "r²SCAN+rVV10, with Löwdin's projections of the states", "program": "our DFT code", "known_error": "In our tests on 61 crystals, our DFT code and VASP agreed within 0.05 eV on a centre and 1 point on a share nine times in ten, but another choice of orbitals often changes a share by 10 to 60% of itself, and typically moves a centre by 0.1 eV, or by 0.3 for an early metal's d and 0.7 for a metal's p."}, "notes": ["Our DFT code projects the states on free atoms' orbitals, made orthogonal by Löwdin's method, and our own script averages over energy, so counts and shares are approximate.", "A shell's centre is the mean energy of the middle 80% of its filled states, over all its element's atoms, and its marks are the means around their 10% and 90% points. Its count includes its share of the bonds, so a formally empty shell has one too.", "Energies are from the Fermi level, and states are counted down to −12 eV, or −17 for As 4s, As 4p and Se 4p. A shell may have gaps between its marks, so its centre is a mean and needn't be a level. Weight in a distant band can pull a mark far out, and the centre too.", "Densities of states are of both spins, and are converged to about 5%, except beside narrow peaks and in dips. Those at the Fermi level are averaged over about 0.1 eV, so beside a steep edge they take in its tail.", "The rest of the states lies in shells that aren't named, such as most elements' outer s, or in no orbital, as between the atoms. Most metals' empty p shells aren't projected on, so their neighbours' counts and shares take in part of that weight.", "These states are calculated without spin–orbit coupling, which would split Se 4p.", "The remaining notes are on the crystal's structure and ground state.", "r²SCAN+rVV10 puts Cu's and Ag's filled d levels too high, so such a compound's gap is typically 0.6 to 1.1 eV too narrow, and can close."], "structure": {"cell": {"a": 5.969, "c": 11.518}, "sites": [["Ag", "2a", 0, 0, 0], ["Ag", "4d", 0, 0.5, 0.25], ["As", "2b", 0, 0, 0.5], ["Se", "8i", 0.2289, 0.2289, 0.3814]], "relaxed_in": "r²SCAN+rVV10", "starting_structure": "a guess, made by putting other elements into another crystal's structure, and relaxing or resizing it with learned potentials"}, "values": {"filled_shells": {"Ag 4d": {"electrons_per_atom": 9.8, "centre_eV": -3.63, "lower_mark_eV": -4.7, "upper_mark_eV": -1.9}, "As 4s": {"electrons_per_atom": 1.6, "centre_eV": -12.73, "lower_mark_eV": -15.4, "upper_mark_eV": -8.3}, "As 4p": {"electrons_per_atom": 2.8, "centre_eV": null, "lower_mark_eV": null, "upper_mark_eV": -2.5}, "Se 4p": {"electrons_per_atom": 4.6, "centre_eV": -3.1, "lower_mark_eV": -5.8, "upper_mark_eV": -0.6}}, "states_at_the_fermi_level_per_eV_per_atom": 0.003, "mean_states_per_eV_per_atom_in_ranges_from_the_fermi_level": {"−1.5 to 0 eV": 0.68, "−0.3 to 0 eV": 0.4, "0 to 0.3 eV": 0.001, "0 to 1.5 eV": 0.17}, "shares_at_the_fermi_level_percent": {"Se 4p": 71, "Ag 4d": 26, "As 4p": 1, "the rest": 3}, "states_at_the_fermi_level_per_eV_per_atom_of_its_element": {"Ag 4d": 0.002, "As 4s": 0.0, "As 4p": 0.0, "Se 4p": 0.004}}, "ground_state": {"method": "r²SCAN+rVV10", "program": "our DFT code", "energy_above_hull_meV_per_atom": 58, "magnetic_order": "none"}, "notes_on_the_results": {"notes": ["Part of As 4p lies far down, among the s bands, which pull its lower mark down to −13.5 eV, and can pull its centre too, which comes out at −6.16 eV, so neither is given as a value.", "Within 1.5 eV of the Fermi level the density of states, per eV and atom and averaged over about 0.1 eV, is highest (0.98) at −1.20 eV. It stays above half of that from −1.83 to −0.18 eV. Within 1.5 eV of the Fermi level it is lowest (0.000) at the upper end of that range.", "The remaining notes are on the crystal's structure and ground state.", "Another structure of this formula, one built by analogy with a form of Ag₃PSe₄, in space group Pmn2_1, lies 19 meV per atom below the crystal."]}, "run_times": {"this_property": ["Our DFT code, r²SCAN+rVV10 single point with density of states (8 atoms, 7×7×7 k-mesh, 13×13×13 k-mesh for the density of states): 32 s on 16 vCPUs (AMD EPYC)."]}}